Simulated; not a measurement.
{"material": "P6₃/mmc SrAgP(0001) on P-3m1 GeSb₄Te₇(0001)", "family": "junctions of semiconductors and insulators", "design": {"substrate": "GeSb4Te7", "film": "SrAgP", "fit": 1}, "method": "Our DFT code. r²SCAN+rVV10 with PAW at 480 eV and a dipole correction, on two stoichiometric slabs that meet at one interface, in vacuum. A metal's slab is about 12 Å thick, and another's about 18 to 22 Å, or less in the densest crystals. The learned potential PET-MAD, with D3, thins the strained film, relaxes each slab's far face, and searches the placings of a few stored endings. It moves a magnetic metal, and some other magnets, only as a whole, and those thin as a usual metal does. For up to three pairs of endings, DFT then relaxes up to 6 Å on each side of the interface, with the rest of the film rigid, and the same atoms of each slab alone. The values are those of the pair with the highest work of separation less the cost of its two cuts, which is the potential's less what the bare slabs gain in DFT. Band edges are the unstrained bulk crystals' in HSE06, plus spin–orbit shifts from r²SCAN in VASP where an element is as heavy as Cu (in a magnet, only with Se, Br, Te or I). They are lined up by the atoms' potentials in each slab's middle, and followed to the interface along any field there. Where a metal's carriers enter r²SCAN's own bands, they are read just behind the relaxed atoms. The crystals were relaxed once beforehand in VASP's r²SCAN+rVV10, and PET-MAD ranked their faces.", "check_against_measurements": {"summary": "The valence offsets were compared with published measurements on 103 pairs, whatever face was measured, and the conduction offsets on 40, many of them derived from measured gaps. They were 0.91 and 0.93 eV off (root mean square). Half of the valence offsets were within 0.38 eV, but 19 missed by over 1 eV, and the worst by 3.9 eV. Sorted afterwards, those with a face that is said to be made neutral by a partly filled plane, or with a warning of a field, did no better than predicting no change, and those with a gap of over 6 eV were about 1.2 eV off. The work and the dipole are unchecked. About a fifth of the library was added after this comparison: most of its magnets, ordered alloys and semimetals, every crystal of over 24 atoms, and those with Pr, Nd or a noble gas.", "properties": {"valence offset": {"bar": "missed, with a mean error in a change of 0.92 eV, against a bar of 0.35 and 1.76 for predicting no change", "least_change_taken_as_resolved": "0.95 eV"}, "conduction offset": {"bar": "missed, with a mean error in a change of 0.70 eV, against a bar of 0.35 and 1.42 for predicting no change", "least_change_taken_as_resolved": "0.95 eV"}}}, "no_result": "The band edges of bulk GeSb₄Te₇ couldn't be calculated, so no DFT was run on the interface. The electrons did not reach self-consistency.", "run_times": ["structure search with the learned potential PET-MAD and D3 (60 atoms): 153 s on 16 vCPUs (AMD EPYC).", "r²SCAN+rVV10 potentials and edges of a bulk crystal in our DFT code, 2 runs (6 to 12 atoms): 4 to 17 s each on 16 vCPUs (AMD EPYC).", "HSE06 band edges of a bulk crystal in our DFT code, 2 runs (6 to 12 atoms): 20 to 36 s each on 16 vCPUs (AMD EPYC, Intel Xeon)."]}